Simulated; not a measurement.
{"formula": "MgTe2F10", "space_group": "Ibam", "property": "effective masses", "method": {"name": "r²SCAN+rVV10 without spin–orbit coupling or phonons, as the bare bands' conductivity masses, averaged over each edge's carriers at 300 K", "program": "The DFT code and BoltzTraP2 26.3.1", "known_error": "We have no test on bands as narrow as its holes', whose masses depend strongly on the functional, and whose real carriers often hop as small polarons, while in our tests the electrons' masses of 12 semiconductors were 8% off HSE06's."}, "notes": ["A carrier's mass is the harmonic mean over directions.", "The distance to the next band is the least at one k-point, among the states within 0.1 eV of the edge.", "Spin–orbit coupling on its heavy atoms can change the masses markedly.", "Values are capped at 50 mₑ. A heavier mass is only rough, and the interpolation's noise can make it far too light.", "Coordinates of k are in the reciprocal axes of the conventional cell.", "The remaining notes are on the crystal's structure and ground state.", "The gap of a halide in r²SCAN+rVV10 is typically 25 to 35% too narrow, by our tests."], "structure": {"cell": {"a": 4.365, "b": 17.076, "c": 9.415}, "sites": [["Mg", "4a", 0, 0, 0.25], ["Te", "8j", 0.0717, 0.3521, 0], ["F", "8j", 0.2245, 0.5674, 0], ["F", "16k", 0.2052, 0.3075, 0.364], ["F", "16k", 0.2354, 0.429, 0.1554]], "relaxed_in": "r²SCAN+rVV10", "starting_structure": "a guess, made by putting other elements into another crystal's structure, and relaxing or resizing it with learned potentials"}, "values": {"electron_mass_mₑ": 1.6, "electron_masses_by_direction_mₑ": {"along a": 1.3, "along c": 1.5, "along b": 2.1}, "electron_density_of_states_mass_mₑ": 1.6, "effective_density_of_conduction_states_at_300_K_per_cm3": 4.9e+19, "conduction_bottom_at": "Γ", "distance_to_the_next_conduction_band_eV": 0.05, "hole_mass_mₑ": 5.2, "hole_masses_by_direction_mₑ": {"along a": 2.9, "along c": 4.8, "along b": "over 50"}, "hole_density_of_states_mass_mₑ": 8.0, "effective_density_of_valence_states_at_300_K_per_cm3": 5.6e+20, "valence_top_at": "near k = (0.45, 1, 0)", "distance_to_the_next_valence_band_eV": 0.0}, "ground_state": {"method": "r²SCAN+rVV10", "program": "dft", "energy_above_hull_meV_per_atom": 55, "magnetic_order": "none"}, "notes_on_the_results": {"notes": ["Holes, whose edge lies at a point near k = (0.45, 1, 0): 2.88 mₑ along a, 4.79 along c and 58 along b, with a harmonic mean of 5.23. Their density-of-states mass, with all bands and valleys, is 7.96 mₑ. At the edge's own wavevector, the next band lies 0.04 eV lower. Among the states within 0.1 eV of the edge, that vertical distance falls to zero.", "The remaining notes are on the crystal's structure and ground state.", "The crystal's relaxation began in space group C2/c with 26 atoms in the primitive cell, and ended within 0.03 Å of the higher symmetry of space group Ibam."]}, "run_times": {"this_property": ["r²SCAN+rVV10 single point with band energies, 6 runs (26 atoms, 36 k-points): from 8 s (bands at 1 k-point) to 29 s (bands at 320 k-points) on 16 vCPUs (AMD EPYC), summing to 2.0 min.", "BoltzTraP2, band interpolation and Boltzmann transport (26 atoms, 8 bands, 526 irreducible k-points): 5 s on 4 vCPUs (Intel Xeon).", "Together these used 32 vCPU-minutes."]}}